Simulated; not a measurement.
{"material": "Pca2₁ HfO₂(100) on R-3 NiTiO₃(10-11)", "family": "junctions of semiconductors and insulators", "design": {"substrate": "NiTiO3", "film": "HfO2 Pca2_1", "fit": 1}, "method": "One abrupt interface between two stoichiometric slabs in vacuum, at 0 K, with the film strained to the substrate. Indices are on the axes of each space group's standard setting. Each crystal was relaxed beforehand in r²SCAN+rVV10 in VASP. The learned potential PET-MAD ranked its faces and endings, and with D3 chose the arrangement, and but for magnetic metals and some other magnets set the film's thinning and inner displacements and each slab's far face, which DFT holds as they are. r²SCAN+rVV10 in our DFT code (PAW, 480 eV, dipole correction) relaxed up to 6 Å on each side of the interface, and the same atoms of each slab alone, for up to three pairs of endings. The values are those of the pair with the highest work of separation less the cost of its two cuts, which is the potential's less what the bare slabs gain in DFT. Band edges are those of the unstrained bulk crystals in HSE06, plus any spin–orbit shift from r²SCAN in VASP, lined up by the atoms' potentials in each slab's middle, and followed to the interface along any field there.", "check_against_measurements": {"summary": "The valence offsets were compared with published measurements on 103 pairs, whatever face was measured, and the conduction offsets on 40, many of them derived from measured gaps. They were 0.91 and 0.93 eV off (root mean square). Half of the valence offsets were within 0.38 eV, but 19 missed by over 1 eV, and the worst by 3.9 eV. Sorted afterwards, those with a face that is said to be made neutral by a partly filled plane, or with a warning of a field, did no better than predicting no change, and those with a gap of over 6 eV were about 1.2 eV off. The work and the dipole are unchecked. About a fifth of the library was added after this comparison: most of its magnets, ordered alloys and semimetals, every crystal of over 24 atoms, and those with Pr, Nd or a noble gas.", "properties": {"valence offset": {"bar": "missed, with a mean error in a change of 0.92 eV, against a bar of 0.35 and 1.76 for predicting no change", "least_change_taken_as_resolved": "0.95 eV"}, "conduction offset": {"bar": "missed, with a mean error in a change of 0.70 eV, against a bar of 0.35 and 1.42 for predicting no change", "least_change_taken_as_resolved": "0.95 eV"}}}, "known_limit": "Our DFT code often warns that a k-mesh, which is shifted off Γ, lacks the crystal's symmetry. For 107 bulk crystals with that warning, the HSE06 gaps were within 0.1 eV of VASP's. Its effect on the slabs is untested.", "warnings": ["HSE06 can miss a magnet's gap by over 1 eV. It makes those of iron(III)'s and chromium(III)'s oxides too wide, and those of manganese(II)'s compounds too narrow.", "Nothing tests how far the two crystals would react in time, or whether this interface could be grown. Other faces, endings or oxygen contents can give very different values."], "caution": "Some of these results are doubtful; see the notes after them.", "substrate": {"formula": "NiTiO3", "space_group": "R-3", "lattice_lengths_A": [5.018, 5.018, 13.658], "face": "(10-11)", "cells_in_the_ending": 1, "outer_planes_before_relaxing": "O₂, Ni₂ at 0.4 Å, O₂ at 0.8 Å, Ti₂ at 1.2 Å", "on_the_relaxed_bare_face": "each element's outermost atom lies at a depth of 0.0 Å for O, 0.5 Å for Ni and 1.2 Å for Ti", "hse06_gap_eV": 4.17, "r2scan_rvv10_gap_without_spin_orbit_coupling_eV": 2.34, "spin_orbit_coupling_included": false, "bare_ionisation_energy_eV": 7.37, "bare_electron_affinity_eV": 3.2}, "film": {"formula": "HfO2", "space_group": "Pca2_1", "lattice_lengths_A": [5.223, 5.015, 5.037], "face": "(100)", "cells_in_the_ending": 1, "outer_planes_before_relaxing": "O, O at 0.5 Å, Hf at 1.1 Å, Hf at 1.4 Å (the cut goes through a plane of O₂, and leaves it partly filled, with O)", "on_the_relaxed_bare_face": "each element's outermost atom lies at a depth of 0.0 Å for O and 0.9 Å for Hf", "note": "The lattice lengths are the unstrained crystal's, and the bare levels the strained film's.", "hse06_gap_eV": 6.04, "r2scan_rvv10_gap_without_spin_orbit_coupling_eV": 4.95, "spin_orbit_coupling_included": true, "bare_ionisation_energy_eV": 8.81, "bare_electron_affinity_eV": 2.77}, "fit": "2 cells of HfO₂(100) on 1 of NiTiO₃(10-11), with [001] along [1-210], in 48.0 Å² and 184 atoms; the film is strained by −0.4% and −4.7% in the plane and +2.4% along its normal", "values": {"valence_offset_eV": -0.48, "conduction_offset_eV": 1.4, "work_of_separation_J_per_m2": 1.77, "shortest_distance_across_A": 1.96, "interface_dipole_eV": 0.96, "alignment": "straddling (type I), with the lower conduction edge in NiTiO₃ and the higher valence edge in NiTiO₃"}, "standard_errors": {}, "definitions": {"valence_offset_eV": "The film's valence edge less the substrate's.", "conduction_offset_eV": "The film's conduction edge less the substrate's.", "work_of_separation_J_per_m2": "The energy to part the interface into two relaxed slabs, with the film still strained.", "shortest_distance_across_A": "The shortest distance between an atom of the substrate and one of the film.", "interface_dipole_eV": "How far joining raises the film's levels against the substrate's, from where a common vacuum level puts them."}, "search": ["the learned potential PET-MAD, with D3's dispersion, relaxed 32 placings, and has a work of separation of 1.87 J/m² for this one", "NiTiO₃ ends, before relaxing and in one cell of its face, in O₂, Ni₂ at 0.4 Å, O₂ at 0.8 Å, Ti₂ at 1.2 Å", "HfO₂ ends, before relaxing and in one cell of its face, in O, O at 0.5 Å, Hf at 1.1 Å, Hf at 1.4 Å (the cut goes through a plane of O₂, and leaves it partly filled, with O)", "the potential has no spin, and was given Mg in place of Ni"], "other_endings": [], "bonding": "shortest distance across 1.96 Å (O–Ni, the film's atom first); contacts within 1.17 times their covalent radii and 0.7 Å of both atoms' shortest: O–Ni 8.3 per nm² at 1.96–2.09 Å, Hf–O 6.3 per nm² at 2.14–2.20 Å", "magnetism": ["bulk NiTiO₃ is antiferromagnetic, with 1.6 µB on Ni, which came lowest from 8 collinear starts in VASP's r²SCAN before it was relaxed, by 3 meV for each magnetic atom; longer and non-collinear orders weren't tried, and the real crystal's may differ", "in our DFT code's spheres, which differ from VASP's, its magnetic atoms nearest the interface have 1.6 µB on Ni, against 1.5 µB on Ni at the bare face; inside the slab they have 1.6 µB on Ni", "NiTiO₃'s cells are counted as magnetic ones, and its slab's moments needn't cancel", "with spins started as in the bulk, the joined cell has 0.0 µB, and its parts 0.0"], "moments_of_the_structures_atoms_bohr_magnetons": [-0.05, 0.05, 1.55, -1.55, -0.03, 0.03, -0.02, 0.02, -0.1, 0.1, -0.1, 0.1, -0.03, 0.03, -0.07, 0.07, 1.63, -1.63, -0.07, 0.07, -0.08, 0.08, 1.62, -1.62, -0.07, 0.07, -0.04, 0.04, -0.07, 0.07, -0.07, 0.07, -0.04, 0.04, -0.07, 0.07, 1.62, -1.62, -0.07, 0.07, -0.07, 0.07, 1.62, -1.62, -0.07, 0.07, -0.04, 0.04, -0.07, 0.07, -0.07, 0.07, -0.04, 0.04, -0.07, 0.07, 1.62, -1.62, -0.07, 0.07, -0.07, 0.07, 1.62, -1.62, -0.07, 0.07, -0.04, 0.05, -0.07, 0.07, -0.07, 0.07, -0.05, 0.04, -0.07, 0.07, 1.61, -1.62, -0.07, 0.08, -0.08, 0.06, 1.62, -1.62, -0.06, 0.07, -0.03, 0.02, -0.06, 0.06, -0.08, 0.08, -0.02, 0.03, -0.02, 0.02, 1.62, -1.56, -0.09, 0.05, -0.0, 0.0, 0.0, -0.0, -0.0, -0.0, -0.0, -0.0, 0.0, 0.0, -0.0, -0.0, 0.0, -0.0, 0.0, 0.0, -0.0, 0.0, -0.0, -0.0, 0.0, 0.0, -0.0, 0.0, -0.0, 0.0, -0.0, 0.0, -0.0, -0.0, -0.0, 0.0, -0.0, 0.0, -0.0, 0.0, -0.0, -0.0, -0.0, 0.0, -0.06, -0.03, -0.0, 0.0, 0.0, 0.0, -0.0, -0.0, -0.0, -0.0, 0.0, 0.0, -0.0, -0.0, -0.0, -0.0, 0.0, 0.0, -0.0, -0.0, 0.0, -0.0, -0.0, 0.0, -0.0, -0.0, -0.0, 0.0, -0.0, -0.0, 0.0, 0.0, 0.0, -0.0, -0.0, -0.0, 0.0, -0.0, 0.0, -0.0, -0.0, 0.0, 0.04, 0.06], "structure": {"cell_A": [[5.018, 0.0, 0.0], [0.0, 9.555, 0.0], [0.0, 0.0, 53.76]], "symbols": "O O Ni Ni O O Ti Ti O O O O Ti Ti O O Ni Ni O O O O Ni Ni O O Ti Ti O O O O Ti Ti O O Ni Ni O O O O Ni Ni O O Ti Ti O O O O Ti Ti O O Ni Ni O O O O Ni Ni O O Ti Ti O O O O Ti Ti O O Ni Ni O O O O Ni Ni O O Ti Ti O O O O Ti Ti O O Ni Ni O O O O Hf Hf O O O O Hf Hf O O O O Hf Hf O O O O Hf Hf O O O O Hf Hf O O O O Hf Hf O O O O Hf Hf O O O O Hf Hf O O O O Hf Hf O O O O Hf Hf O O O O Hf Hf O O O O Hf Hf O O O O Hf Hf O O O O Hf Hf O O", "substrate_atoms": 100, "positions_from_the_learned_potential_A": [[4.3, 8.55, 7.05], [1.79, 3.77, 7.05], [0.1, 2.92, 7.54], [2.6, 7.7, 7.54], [1.17, 6.28, 7.96], [3.68, 1.5, 7.96], [4.94, 0.02, 8.31], [2.43, 4.79, 8.31], [1.71, 9.02, 8.62], [4.22, 4.24, 8.61], [3.42, 6.62, 8.99], [0.91, 1.85, 8.99], [0.05, 5.93, 9.41], [2.56, 1.15, 9.41], [4.03, 9.26, 9.85], [1.52, 4.48, 9.85], [0.01, 3.15, 10.36], [2.52, 7.93, 10.36], [0.72, 7.11, 10.7], [3.23, 2.33, 10.7], [1.82, 0.2, 11.19], [4.33, 4.98, 11.19], [2.53, 4.12, 11.57], [0.02, 8.9, 11.57], [3.49, 7.52, 12.09], [0.98, 2.74, 12.09], [2.51, 1.38, 12.44], [5.02, 6.16, 12.44], [4.2, 0.67, 12.82], [1.69, 5.44, 12.82], [0.82, 7.9, 13.26], [3.33, 3.12, 13.26], [2.51, 7.19, 13.63], [0.0, 2.41, 13.63], [1.54, 1.05, 14.01], [4.05, 5.82, 14.01], [2.51, 4.51, 14.48], [5.02, 9.28, 14.48], [3.23, 8.41, 14.85], [0.72, 3.63, 14.85], [4.3, 1.48, 15.36], [1.79, 6.25, 15.36], [0.0, 5.38, 15.73], [2.51, 0.6, 15.73], [0.97, 8.84, 16.21], [3.48, 4.06, 16.21], [5.02, 2.7, 16.58], [2.51, 7.48, 16.58], [1.69, 1.98, 16.96], [4.2, 6.76, 16.96], [3.33, 9.22, 17.4], [0.82, 4.44, 17.4], [0.0, 8.5, 17.77], [2.51, 3.73, 17.77], [4.05, 2.36, 18.15], [1.54, 7.14, 18.15], [5.02, 5.82, 18.63], [2.51, 1.05, 18.63], [0.72, 0.17, 18.99], [3.23, 4.95, 18.99], [1.79, 2.79, 19.5], [4.3, 7.57, 19.5], [2.51, 6.7, 19.87], [0.0, 1.92, 19.87], [3.48, 0.6, 20.35], [0.97, 5.38, 20.35], [2.51, 4.02, 20.72], [5.02, 8.79, 20.72], [4.2, 3.3, 21.1], [1.69, 8.08, 21.1], [0.82, 0.98, 21.54], [3.33, 5.76, 21.54], [2.52, 0.29, 21.92], [5.01, 5.02, 21.89], [1.56, 3.67, 22.29], [4.04, 8.49, 22.28], [2.49, 7.12, 22.75], [5.01, 2.29, 22.85], [3.17, 1.47, 23.18], [0.71, 6.24, 23.09], [4.33, 4.09, 23.58], [1.79, 8.92, 23.69], [5.01, 8.09, 24.02], [2.53, 3.29, 24.08], [0.89, 1.9, 24.72], [3.51, 6.76, 24.43], [0.06, 5.3, 24.81], [2.4, 0.55, 25.0], [1.66, 4.57, 25.45], [4.11, 9.33, 25.52], [3.32, 2.18, 25.63], [0.86, 7.01, 25.59], [4.94, 1.36, 26.25], [2.57, 6.27, 25.89], [3.99, 4.91, 26.13], [1.44, 0.19, 26.56], [4.95, 8.01, 27.02], [3.09, 3.54, 27.16], [4.41, 2.23, 27.9], [3.2, 7.01, 27.4], [3.85, 7.24, 46.71], [1.56, 4.81, 46.53], [0.16, 3.59, 45.79], [2.72, 6.07, 45.52], [4.32, 5.06, 44.86], [1.36, 2.55, 44.58], [3.87, 2.56, 44.06], [1.89, 5.08, 43.69], [0.16, 6.09, 43.12], [2.69, 3.54, 42.73], [4.49, 4.48, 42.2], [1.39, 7.0, 41.72], [3.91, 6.99, 41.44], [2.03, 4.45, 40.91], [0.16, 3.53, 40.42], [2.66, 6.13, 40.03], [4.52, 5.19, 39.53], [1.39, 2.67, 38.96], [3.89, 2.67, 38.81], [2.01, 5.19, 38.24], [0.15, 6.13, 37.74], [2.66, 3.53, 37.35], [4.54, 4.45, 36.86], [1.39, 6.98, 36.29], [3.9, 6.98, 36.13], [2.03, 4.45, 35.56], [0.16, 3.53, 35.07], [2.66, 6.13, 34.68], [4.52, 5.19, 34.18], [1.37, 2.67, 33.63], [3.86, 2.67, 33.39], [2.0, 5.16, 32.9], [0.17, 6.04, 32.37], [2.65, 3.56, 31.91], [4.45, 4.44, 31.43], [1.43, 7.08, 31.11], [3.91, 7.0, 30.69], [1.77, 4.65, 30.2], [0.25, 3.46, 29.53], [2.66, 6.19, 29.3], [3.91, 4.7, 28.72], [1.79, 2.65, 28.31], [3.85, 2.46, 46.71], [1.56, 0.03, 46.53], [0.16, 8.36, 45.79], [2.72, 1.29, 45.52], [4.32, 0.28, 44.86], [1.36, 7.33, 44.58], [3.87, 7.34, 44.06], [1.89, 0.31, 43.69], [0.16, 1.32, 43.12], [2.69, 8.32, 42.73], [4.49, 9.26, 42.2], [1.39, 2.22, 41.72], [3.91, 2.21, 41.44], [2.03, 9.23, 40.91], [0.16, 8.31, 40.42], [2.66, 1.35, 40.03], [4.52, 0.42, 39.53], [1.39, 7.44, 38.96], [3.89, 7.44, 38.81], [2.01, 0.42, 38.24], [0.15, 1.35, 37.74], [2.66, 8.31, 37.35], [4.54, 9.22, 36.86], [1.39, 2.2, 36.29], [3.9, 2.2, 36.13], [2.03, 9.23, 35.56], [0.16, 8.31, 35.07], [2.66, 1.35, 34.68], [4.52, 0.42, 34.18], [1.4, 7.43, 33.66], [3.92, 7.42, 33.42], [1.98, 0.43, 32.89], [0.17, 1.42, 32.39], [2.71, 8.34, 32.06], [4.48, 9.32, 31.51], [1.37, 2.26, 30.96], [3.91, 2.18, 30.59], [2.04, 9.29, 30.13], [0.28, 8.35, 29.87], [2.93, 1.23, 29.14], [4.27, 9.34, 28.47], [0.91, 7.01, 28.53]], "relaxed_positions_A": [[4.3, 8.55, 7.05], [1.79, 3.77, 7.05], [0.1, 2.92, 7.54], [2.6, 7.7, 7.54], [1.17, 6.28, 7.96], [3.68, 1.5, 7.96], [4.94, 0.02, 8.31], [2.43, 4.79, 8.31], [1.71, 9.02, 8.62], [4.22, 4.24, 8.61], [3.42, 6.62, 8.99], [0.91, 1.85, 8.99], [0.05, 5.93, 9.41], [2.56, 1.15, 9.41], [4.03, 9.26, 9.85], [1.52, 4.48, 9.85], [0.01, 3.15, 10.36], [2.52, 7.93, 10.36], [0.72, 7.11, 10.7], [3.23, 2.33, 10.7], [1.82, 0.2, 11.19], [4.33, 4.98, 11.19], [2.53, 4.12, 11.57], [0.02, 8.9, 11.57], [3.49, 7.52, 12.09], [0.98, 2.74, 12.09], [2.51, 1.38, 12.44], [5.02, 6.16, 12.44], [4.2, 0.67, 12.82], [1.69, 5.44, 12.82], [0.82, 7.9, 13.26], [3.33, 3.12, 13.26], [2.51, 7.19, 13.63], [0.0, 2.41, 13.63], [1.54, 1.05, 14.01], [4.05, 5.82, 14.01], [2.51, 4.51, 14.48], [5.02, 9.28, 14.48], [3.23, 8.41, 14.85], [0.72, 3.63, 14.85], [4.3, 1.48, 15.36], [1.79, 6.25, 15.36], [0.0, 5.38, 15.73], [2.51, 0.6, 15.73], [0.97, 8.84, 16.21], [3.48, 4.06, 16.21], [5.02, 2.7, 16.58], [2.51, 7.48, 16.58], [1.69, 1.98, 16.96], [4.2, 6.76, 16.96], [3.33, 9.22, 17.4], [0.82, 4.44, 17.4], [0.0, 8.5, 17.77], [2.51, 3.73, 17.77], [4.05, 2.36, 18.15], [1.54, 7.14, 18.15], [5.02, 5.82, 18.63], [2.51, 1.05, 18.63], [0.72, 0.17, 18.99], [3.23, 4.95, 18.99], [1.79, 2.79, 19.5], [4.3, 7.57, 19.5], [2.51, 6.7, 19.87], [0.0, 1.92, 19.87], [3.48, 0.6, 20.35], [0.97, 5.38, 20.35], [2.51, 4.02, 20.72], [5.02, 8.79, 20.72], [4.2, 3.3, 21.1], [1.69, 8.08, 21.1], [0.82, 0.98, 21.54], [3.33, 5.76, 21.54], [2.52, 0.3, 21.94], [5.01, 5.03, 21.9], [1.56, 3.67, 22.31], [4.06, 8.49, 22.3], [2.51, 7.18, 22.73], [5.01, 2.36, 22.8], [3.21, 1.48, 23.18], [0.75, 6.26, 23.09], [4.3, 4.09, 23.59], [1.77, 8.92, 23.68], [5.04, 8.01, 24.02], [2.52, 3.21, 24.07], [0.87, 1.89, 24.69], [3.52, 6.75, 24.41], [0.11, 5.28, 24.81], [2.4, 0.55, 25.0], [1.72, 4.57, 25.4], [4.12, 9.33, 25.49], [3.29, 2.2, 25.64], [0.87, 7.02, 25.6], [4.94, 1.37, 26.22], [2.62, 6.27, 25.89], [4.06, 4.9, 26.16], [1.44, 0.2, 26.57], [4.97, 8.07, 27.0], [3.1, 3.58, 27.15], [4.39, 2.25, 27.89], [3.26, 7.05, 27.4], [3.84, 7.24, 46.66], [1.56, 4.81, 46.48], [0.16, 3.59, 45.74], [2.72, 6.07, 45.47], [4.32, 5.06, 44.81], [1.36, 2.55, 44.53], [3.87, 2.57, 44.01], [1.88, 5.08, 43.64], [0.16, 6.1, 43.07], [2.69, 3.54, 42.68], [4.48, 4.48, 42.15], [1.39, 7.0, 41.68], [3.91, 6.99, 41.39], [2.02, 4.45, 40.86], [0.15, 3.53, 40.37], [2.66, 6.13, 39.98], [4.52, 5.2, 39.48], [1.38, 2.67, 38.92], [3.89, 2.67, 38.76], [2.01, 5.2, 38.19], [0.15, 6.13, 37.7], [2.66, 3.53, 37.31], [4.53, 4.45, 36.82], [1.39, 6.98, 36.24], [3.9, 6.98, 36.08], [2.02, 4.45, 35.51], [0.15, 3.53, 35.02], [2.66, 6.13, 34.63], [4.52, 5.2, 34.13], [1.37, 2.67, 33.58], [3.86, 2.68, 33.36], [2.0, 5.16, 32.86], [0.17, 6.05, 32.32], [2.65, 3.56, 31.87], [4.46, 4.43, 31.41], [1.43, 7.08, 31.06], [3.91, 7.0, 30.65], [1.76, 4.65, 30.19], [0.24, 3.46, 29.51], [2.66, 6.19, 29.27], [3.9, 4.71, 28.72], [1.78, 2.66, 28.27], [3.84, 2.46, 46.66], [1.56, 0.03, 46.48], [0.16, 8.36, 45.74], [2.72, 1.3, 45.47], [4.32, 0.28, 44.81], [1.36, 7.33, 44.53], [3.87, 7.34, 44.01], [1.88, 0.31, 43.64], [0.16, 1.32, 43.07], [2.69, 8.32, 42.68], [4.48, 9.26, 42.15], [1.39, 2.22, 41.68], [3.91, 2.21, 41.39], [2.02, 9.23, 40.86], [0.15, 8.31, 40.37], [2.66, 1.35, 39.98], [4.52, 0.42, 39.48], [1.38, 7.44, 38.92], [3.89, 7.44, 38.76], [2.01, 0.42, 38.19], [0.15, 1.35, 37.7], [2.66, 8.31, 37.31], [4.53, 9.23, 36.82], [1.39, 2.2, 36.24], [3.9, 2.2, 36.08], [2.02, 9.23, 35.51], [0.15, 8.31, 35.02], [2.66, 1.35, 34.63], [4.52, 0.42, 34.13], [1.4, 7.44, 33.61], [3.92, 7.42, 33.37], [1.98, 0.43, 32.84], [0.16, 1.41, 32.34], [2.7, 8.35, 32.01], [4.49, 9.3, 31.46], [1.37, 2.25, 30.91], [3.9, 2.18, 30.56], [2.02, 9.28, 30.08], [0.27, 8.33, 29.78], [2.9, 1.25, 29.11], [4.25, 9.37, 28.43], [0.91, 6.98, 28.46]], "largest_force_eV_per_A": 0.048}, "notes_on_the_results": {"warnings": ["HfO₂'s bare levels, and so the dipole, are those of its partly filled plane, and may be far from a real surface's. So may the line-up, where the crystals hardly bond.", "The joined cell has rearranged, moving an atom of O in NiTiO₃ by 1.6 Å, and another search could end elsewhere."]}, "run_times": ["structure search with the learned potential PET-MAD and D3 (184 atoms): 482 s on 16 vCPUs (AMD EPYC).", "r²SCAN+rVV10 potentials and edges of a bulk crystal in our DFT code, 2 runs (12 to 20 atoms): 10 to 50 s each on 16 vCPUs (Intel Xeon).", "HSE06 band edges of a bulk crystal in our DFT code (20 atoms): 26 s on 60 vCPUs (Intel Xeon).", "HSE06 band edges of a bulk crystal in our DFT code (12 atoms): 11 s on 16 vCPUs (AMD EPYC).", "r²SCAN+rVV10 relaxation of a slab in our DFT code, 3 runs (84 to 184 atoms): 91 to 2,172 s each on 16 vCPUs (Intel Xeon).", "r²SCAN+rVV10 single point of a slab in our DFT code, 3 runs (84 to 184 atoms): 44 to 767 s each on 16 vCPUs (Intel Xeon)."]}